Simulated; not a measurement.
{"formula": "Sc4Rh3Au", "space_group": "P4/mmm", "property": "Bader charges", "method": {"name": "r²SCAN, with Bader's analysis of the density", "program": "our DFT code", "known_error": "In our tests on over 100 crystals, our DFT code's and VASP's mean charges of an element differed by 0.01 e in the median, and by about 0.3 e at most, in perchlorates, where our DFT code's match a calculation with all the electrons."}, "notes": ["A Bader charge is not an oxidation state: in a salt it's usually smaller, and in an alloy it also counts how the atoms share the space.", "Our own script averages the atoms' charges, and gives any maximum of the density on a bond between two like atoms of a non-metal or metalloid to those atoms.", "Electrons between the atoms, as in an electride, count as an atom's unless the density has a maximum there.", "The values leave out spin–orbit coupling."], "values": {"mean_charges_e": {"Sc": 1.59, "Rh": -1.64, "Au": -1.44}, "mean_basin_volumes_Å3": {"Sc": 10.4, "Rh": 23.6, "Au": 26.0}}, "structure": {"cell": {"a": 3.199, "c": 13.504}, "sites": [["Sc", "2g", 0, 0, 0.1203], ["Sc", "2g", 0, 0, 0.362], ["Rh", "1c", 0.5, 0.5, 0], ["Rh", "2h", 0.5, 0.5, 0.2424], ["Au", "1d", 0.5, 0.5, 0.5]], "relaxed_in": "r²SCAN", "starting_structure": "a guess, made by putting other elements into another crystal's structure, and relaxing or resizing it with learned potentials"}, "ground_state": {"method": "r²SCAN", "program": "our DFT code", "energy_above_hull_meV_per_atom": 15, "magnetic_order": "none"}, "run_times": {"this_property": ["Our DFT code, r²SCAN single point with Bader charges (8 atoms, 676 k-points): 24 s on 4 vCPUs (AMD EPYC)."]}}